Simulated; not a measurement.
{"film": "amorphous In–Ga–Zn oxide (In:Ga:Zn = 1:3:6)", "defect": "one added Cl", "series": "Added Cl atoms in amorphous In–Ga–Zn oxide (In:Ga:Zn = 1:3:6), from site to site", "method": "Plane-wave PAW DFT in our DFT code, at the one k-point (¼, ¼, ¼) and at the film's own fixed lattice. r²SCAN found the structures, with the middle of a smooth cutoff at 330 eV in the searches and then at 540 eV. HSE06, DD-PBE0 and HISS are single points at those structures, at 510 eV. DD-PBE0 has 1/ε∞ = 0.288 of exact exchange, by the film's calculated ε∞, and HISS is a double range-separated hybrid. An even number of electrons was relaxed without spin, and then tested for a lower magnetic state in r²SCAN, but not in the hybrids. \"HSE06, relaxed\" is no single point, but has each structure converged again in HSE06. At each charge DFT relaxed starting structures about the site. Where a first round of those gave a form of the wanted sort, with an even number of electrons, a learned potential proposed more. The lowest form of that sort was taken, which needn't be the lowest in the cell. Where hops were searched, it then settled, step by step, into any lower minimum that it reaches with its charge kept, either over less than 0.2 eV or, if that minimum is no hop away, by a way no higher than its lowest hop. The film wasn't annealed about it. Only the ion Cl⁻ was searched, between the film's atoms or in the place of an O that it pushes out. The first starts lay within about 3.5 Å of the chosen O, and were followed wherever they relaxed to. A hop moves the defect by over 1.5 Å, or changes which anions are bonded to each other. It keeps its charge all the way, and in r²SCAN has a barrier back of at least 0.15 eV. Ways on which the charge leaves for a band weren't aimed at, and don't count. A move of under 2.5 Å counts only if the ion both loses a metal and gains one. Changing places with an O was hardly searched. A hop may only cross the void that it's in, and leaving that can take several times as much, so the lowest doesn't show how mobile it is. A hop's barrier is r²SCAN's highest saddle over the start, with no zero-point energy or correction for images. Where it has several, those within 0.1 eV of that one were tested too, and some lower ones, as where its prefactor is large. Its rate adds the waiting time over any of them that lengthens the wait by a quarter or more in some method. An untested one may still be the slowest. A rate is along that one way, and counts no time in any minimum but the start. A hop's end may fall further. A single hop may be undone, so these aren't the activation energies of diffusion. Climbing-image nudged elastic bands (NEBs) ran towards the likeliest neighbouring minima. A saddle was sought at each hump, and any that converged was relaxed down both sides, until saddles, or NEBs with no hump, joined the two ends, or a few rounds had run. The lowest hops found are given, with each sort of end in turn. Rates are from harmonic transition-state theory with quantum modes and no thermal expansion, times Skodje and Truhlar's tunnelling factor for a parabolic barrier. A prefactor is one saddle's rate divided by exp(−barrier/kT), so it includes the zero-point energy, which the barrier leaves out. Every method's rate has r²SCAN's prefactor, in which any other mode within 15 cm⁻¹ of zero counts as 15. The modes are the whole cell's, at the lower cutoff. Structures and charges are r²SCAN's. A way that was still unjoined after a few rounds of NEBs was dropped, unless those put it under every joined hop, in which case more were run. In, Ga and Zn count as bonded to O, F or N within 2.65, 2.35 and 2.5 Å, and to Cl within 0.35 more. Two anions are bonded within 2.1 Å, or 2.3 with Cl. A metal's count of O leaves out an added O₂. Its bond to O is broken or made if it passes that length by 0.15 Å on both sides.", "film's_making": "The film is modelled by 8 cubic, periodic and stoichiometric cells of 154 atoms, with no surface and no hydrogen of their own. A learned potential cooled each from a melt, at 10 K/ps from 1,900 to 700 K, at no pressure. r²SCAN relaxed the cells to zero pressure, though a cube keeps a shear stress of about 1 GPa, and aged them: it put a vacancy (neutral, and +2) or a proton at each O, or a hydride beside each metal atom, relaxed, undid that and relaxed again, and kept any form that was over 0.04 eV lower with no O–O or metal–metal bond. A wider search can still find lower ones. A sputtered or ALD film isn't made so, and its structure may differ.", "known_errors": "At 14 sites of seven such defects in two compositions, r²SCAN's search was repeated with about twice the starts and paths. Two, of F and Cl in an O's place, found lower starts and hadn't ended. Of the others' 14 lowest barriers, eight stayed within 0.05 eV, and six fell, by 3 to 23%, so a lower hop is often missed. Converged again in cells four times as large, in r²SCAN at the lower cutoff, 13 barriers moved by 0.06 eV (root mean square; 4% of their mean), and one of them by about 20%. Another, which moves 26 atoms, didn't converge there. At the same structures, 94 r²SCAN barriers, none of them O₂'s, differed in VASP by 0.05 eV (root mean square; 4% of their mean), and the oxide ion's by 9%. Against the RPA at the same structures, 131 barriers of F, Cl, N₂ and the oxide ion differed by 8% in r²SCAN, 4% in HSE06, 5% in DD-PBE0 and 14% in HISS (root mean squares, over their mean of 1.3 eV). These defects' prefactors weren't tested, and nor was the harmonic approximation.", "lab_check": "We know of no measured barrier or rate that is surely this defect's, so these values are unchecked.", "cell": {"atoms": "In7 Ga21 Zn42 O84", "side_Å": 12.53, "film's_density_g/cm³": 5.44}, "site": "cell 1, site 139, an O that was chosen at random, apart from its cell's others", "charges": [{"charge": "−1", "start": {"it_is": "a chloride ion", "its_anions": [{"atom": "Cl", "its_metals_(and_how_many_O_each_has)": "Zn at 2.41 Å (3 O), Zn at 2.41 Å (4 O), Zn at 2.48 Å (4 O)", "Bader_charge_e": -0.68}]}, "search": "21 relaxations at neighbouring places, 24 NEBs and 29 saddles, some of which may be the same", "hops": [{"hop": "Cl moves to another place", "its_move_Å": 3.75, "its_metals": {"kept": "Zn", "lost": "Zn2", "gained": "InZn2"}, "saddles_on_the_way": 3, "film's_change": {"furthest_move": "Cl by 3.75 Å", "move_over_0.5_Å": "1 Cl, 10 O, 3 Zn, 1 Ga and 1 In", "bonds_broken": "1 In–O, 2 Ga–O and 4 Zn–O", "bonds_made": "2 Ga–O and 3 Zn–O"}, "saddle": {"its_unstable_mode_moves_most": "Ga", "its_anions": [{"atom": "Cl", "its_metals_(and_how_many_O_each_has)": "Zn at 2.38 Å (4 O), Zn at 2.48 Å (4 O), Zn at 2.66 Å (4 O)", "Bader_charge_e": -0.7}], "moving_O's_metals": "Ga at 1.84 Å (4 O), In at 2.01 Å (4 O)", "atoms_within_3.5_Å_of_the_moving_O_xyz": "O 0.00 0.00 0.00; Ga 0.37 -1.58 -0.86; In -1.60 1.19 -0.27; Ga 2.26 -0.35 1.06; O 2.02 -1.77 -0.04; O 0.56 -1.32 -2.68; Cl -0.23 -2.47 1.79; O -1.58 1.47 -2.35; O 1.70 -0.04 2.81; O -0.85 -3.00 -1.09; O -1.08 3.15 0.28; O 3.08 1.28 0.63; Zn -0.70 0.02 -3.33", "imaginary_wavenumber_cm⁻¹": 48}, "end": {"it_is": "a chloride ion", "its_anions": [{"atom": "Cl", "its_metals_(and_how_many_O_each_has)": "Zn at 2.39 Å (4 O), In at 2.52 Å (4 O), Zn at 2.67 Å (4 O), Zn at 2.76 Å (4 O)", "Bader_charge_e": -0.66}]}, "end_over_the_start_eV": {"r²SCAN": 0.2, "HSE06": 0.16, "DD-PBE0": 0.2, "HISS": 0.32, "HSE06, relaxed": 0.16}, "barrier_eV": {"r²SCAN": 0.97, "HSE06": 0.94, "DD-PBE0": 0.98, "HISS": 1.1, "HSE06, relaxed": 0.94}, "barrier's_range_across_methods": {"eV": 0.16, "percent_of_their_mean": 16}, "zero-point_change_eV": -0.04, "other_saddles_that_slow_it": [{"over_r²SCAN's_highest_eV": {"r²SCAN": 0.0, "HSE06": -0.01, "DD-PBE0": 0.01, "HISS": 0.04}, "imaginary_wavenumber_cm⁻¹": 88, "zero-point_change_eV": -0.04, "prefactor_THz": {"100 °C": 9.1, "250 °C": 7.4, "400 °C": 6.8}}], "rates": {"100 °C": {"prefactor_THz": 20.0, "log10_of_the_rate_per_second": {"r²SCAN": -0.3, "HSE06": 0.2, "DD-PBE0": -0.5, "HISS": -2.4, "HSE06, relaxed": 0.3}, "range_in_decades": 2.7}, "250 °C": {"prefactor_THz": 17.0, "log10_of_the_rate_per_second": {"r²SCAN": 3.4, "HSE06": 3.8, "DD-PBE0": 3.3, "HISS": 1.9, "HSE06, relaxed": 3.8}, "range_in_decades": 1.9}, "400 °C": {"prefactor_THz": 16.0, "log10_of_the_rate_per_second": {"r²SCAN": 5.4, "HSE06": 5.7, "DD-PBE0": 5.3, "HISS": 4.3, "HSE06, relaxed": 5.7}, "range_in_decades": 1.5}}, "notes": ["Its rates count the other saddle given too, while the barrier and the prefactor beside them are those of r²SCAN's highest alone. A height over it is from single points at both saddles, as the search left them, with spin tested only at a narrow gap. Relaxed HSE06 takes HSE06's.", "Much of the cell rearranges on the way, so its barrier and prefactor may depend strongly on the cell's size."]}, {"hop": "Cl moves to another place", "its_move_Å": 2.34, "its_metals": {"kept": "Zn", "lost": "Zn2", "gained": "Zn"}, "saddles_on_the_way": 2, "film's_change": {"furthest_move": "O by 2.71 Å", "move_over_0.5_Å": "8 O, 1 Cl and 4 Zn", "bonds_broken": "2 Ga–O and 7 Zn–O", "bonds_made": "1 Ga–O and 4 Zn–O"}, "saddle": {"its_unstable_mode_moves_most": "O", "its_anions": [{"atom": "Cl", "its_metals_(and_how_many_O_each_has)": "Zn at 2.29 Å (3 O), Zn at 2.62 Å (4 O)", "Bader_charge_e": -0.68}], "moving_O's_metals": "Zn at 1.91 Å (4 O), Zn at 1.92 Å (4 O), Ga at 1.98 Å (5 O)", "atoms_within_3.5_Å_of_the_moving_O_xyz": "O 0.00 0.00 0.00; Zn -0.36 1.60 -0.98; Zn 1.59 -0.98 0.43; Ga -0.57 -1.42 -1.26; O 0.48 -2.47 -0.15; O -1.39 0.37 -2.13; Ga -2.19 0.44 1.50; O -2.03 1.88 0.38; O -1.83 -1.27 2.05; Cl 2.55 1.35 1.18; O -2.31 -2.16 -1.14; Zn 0.94 1.76 2.76; O 0.45 3.36 -0.53; Zn -3.14 -0.07 -1.52", "imaginary_wavenumber_cm⁻¹": 82}, "end": {"it_is": "a chloride ion", "its_anions": [{"atom": "Cl", "its_metals_(and_how_many_O_each_has)": "Zn at 2.30 Å (3 O), Zn at 2.31 Å (3 O)", "Bader_charge_e": -0.66}]}, "end_over_the_start_eV": {"r²SCAN": 0.68, "HSE06": 0.7, "DD-PBE0": 0.74, "HISS": 0.82, "HSE06, relaxed": 0.7}, "barrier_eV": {"r²SCAN": 1.38, "HSE06": 1.41, "DD-PBE0": 1.44, "HISS": 1.57, "HSE06, relaxed": 1.41}, "barrier's_range_across_methods": {"eV": 0.19, "percent_of_their_mean": 13}, "zero-point_change_eV": -0.06, "rates": {"100 °C": {"prefactor_THz": 180.0, "log10_of_the_rate_per_second": {"r²SCAN": -4.4, "HSE06": -4.7, "DD-PBE0": -5.2, "HISS": -7.0, "HSE06, relaxed": -4.8}, "range_in_decades": 2.6}, "250 °C": {"prefactor_THz": 160.0, "log10_of_the_rate_per_second": {"r²SCAN": 0.9, "HSE06": 0.6, "DD-PBE0": 0.3, "HISS": -1.0, "HSE06, relaxed": 0.6}, "range_in_decades": 1.9}, "400 °C": {"prefactor_THz": 150.0, "log10_of_the_rate_per_second": {"r²SCAN": 3.8, "HSE06": 3.6, "DD-PBE0": 3.3, "HISS": 2.4, "HSE06, relaxed": 3.6}, "range_in_decades": 1.4}}, "notes": ["Much of the cell rearranges on the way, so its barrier and prefactor may depend strongly on the cell's size."]}], "barriers_of_the_other_hops_that_were_found,_in_r²SCAN_at_the_lower_cutoff_eV": [1.49, 1.59]}], "note_on_the_runs": "A run of rough relaxations has up to four, with the time of all and the steps of the longest.", "run_times": ["rough r²SCAN relaxations of a search, in our DFT code, 6 runs (155 atoms): 204 to 1,004 s each on 4 vCPUs (AMD EPYC, Intel Xeon).", "rough r²SCAN bands, with their saddles and descents, in our DFT code, 24 runs (155 atoms): 191 to 3,213 s each on 4 vCPUs (AMD EPYC, Intel Xeon).", "r²SCAN saddle search and single point, in our DFT code, 2 runs (155 atoms): 204 to 262 s each on 8 vCPUs (AMD EPYC, Intel Xeon).", "single points in HSE06, DD-PBE0, HISS, with the search for lower states, in our DFT code, 4 runs (155 atoms): 39 to 60 s each on one H100.", "HSE06 saddle search and single point, in our DFT code, 2 runs (155 atoms): 30 to 35 s each on one H100.", "r²SCAN relaxation and single point, in our DFT code, 2 runs (155 atoms): 285 to 467 s each on 8 vCPUs (Intel Xeon).", "HSE06 relaxation and single point, in our DFT code, 2 runs (155 atoms): 26 to 27 s each on one H100.", "the whole cell's rough r²SCAN force constants, by finite differences, in our DFT code, 4 runs (155 atoms): 171 to 184 s each on one H100.", "single points in r²SCAN, HSE06, DD-PBE0, HISS, with the search for lower states, in our DFT code, 2 runs (155 atoms): 40 s each on one H100."]}